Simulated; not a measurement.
{"series": "Nb at the Σ5 (310)[001] symmetric tilt boundary of fcc metals", "what_changes": "the host", "about": "These values are gathered from the members' own records, and the series may have further members that aren't given here. A pair of members is compared in the methods that have both. The methods disagree on it if two put it in opposite orders, each by more than any stated margin, and it's otherwise too close to tell if one is within that margin. Signs are counted likewise. A percentage is null where the mean size is within the margin. Agreement between methods doesn't show that they're right.", "quantities": [{"quantity": "segregation energy, in eV: the guest's lowest form at the boundary less its lowest in the bulk, so negative where it's bound", "methods_and_checks": ["r²SCAN relaxations, from a learned potential's search, with the other methods as single points on those structures, scaled to their own lattices. They're at 0 K, with one guest in a small periodic cell. In our tests on 14 cases in metals, twice the area moved the lowest segregation energy by 0.04 eV on average (6% of the mean size, and at most 0.20 eV), and the change in the work of separation by 0.05 eV on average (5% of the mean size, and at most 0.39 eV). Harder searches on other potentials found a form over 0.05 eV lower, in the bulk or at the boundary, in none of 40 random cases, and on the faces in 1 of 40. This sort missed its lab check, of segregation energies in metals. Differences between guests' enthalpies in one metal were off by 0.43 eV, or 139% of their measured size. The median of three of our higher-energy boundaries stood for a polycrystal. Ours is the lowest site's energy at 0 K, while a measurement is made hot, and averages over many sites."], "members": [{"member": "Cu", "r²SCAN": -1.22, "PBEsol": -1.2, "RPBE": -0.93}, {"member": "Rh", "r²SCAN": -0.23, "PBEsol": -0.22, "RPBE": -0.2}, {"member": "Ir", "note": "In PBEsol, at the boundary, there's no value. Another form or spin state lies over 0.05 eV below r²SCAN's lowest there, in that method.", "r²SCAN": -0.34, "RPBE": -0.3}], "agreement": {"margin": 0.05, "all methods": {"on_each_member's_sign": {"agree": 3, "disagree": 0}, "on_each_pair's_order": {"agree": 3, "disagree": 0}}, "RPBE against r²SCAN": {"on_each_member's_sign": {"agree": 3, "disagree": 0}, "on_each_pair's_order": {"agree": 3, "disagree": 0}, "mean_difference": 0.12, "mean_absolute_difference_as_percent_of_the_mean_size": 20.1, "mean_absolute_difference_in_changes_between_members_as_percent_of_their_mean_size": 26.3}, "PBEsol against r²SCAN": {"on_each_member's_sign": {"agree": 2, "disagree": 0}, "on_each_pair's_order": {"agree": 1, "disagree": 0}, "mean_difference": 0.015, "mean_absolute_difference_as_percent_of_the_mean_size": 2.1, "mean_absolute_difference_in_changes_between_members_as_percent_of_their_mean_size": 1.0}}}, {"quantity": "change in the ideal work of separation, in eV for each guest, when the boundary is parted into two free faces, with the guest in its lowest form on or just under either face", "methods_and_checks": ["r²SCAN relaxations, from a learned potential's search, with the other methods as single points on those structures, scaled to their own lattices. They're at 0 K, with one guest in a small periodic cell. In our tests on 14 cases in metals, twice the area moved the lowest segregation energy by 0.04 eV on average (6% of the mean size, and at most 0.20 eV), and the change in the work of separation by 0.05 eV on average (5% of the mean size, and at most 0.39 eV). Harder searches on other potentials found a form over 0.05 eV lower, in the bulk or at the boundary, in none of 40 random cases, and on the faces in 1 of 40. This sort passed its lab check, of the sign of a guest's effect on cohesion in metals. Most of those measurements are loose, and the size of the change is unchecked."], "members": [{"member": "Cu", "r²SCAN": 0.84, "PBEsol": 0.83, "RPBE": 0.57}, {"member": "Rh", "r²SCAN": -0.14, "PBEsol": -0.14, "RPBE": -0.14}, {"member": "Ir", "note": "In PBEsol, at the boundary, there's no value. Another form or spin state lies over 0.05 eV below r²SCAN's lowest there, in that method.", "r²SCAN": 0.04, "RPBE": 0.03}], "agreement": {"margin": 0.05, "all methods": {"on_each_member's_sign": {"agree": 2, "disagree": 0, "too_close_to_tell": 1}, "on_each_pair's_order": {"agree": 3, "disagree": 0}}, "RPBE against r²SCAN": {"on_each_member's_sign": {"agree": 2, "disagree": 0, "too_close_to_tell": 1}, "on_each_pair's_order": {"agree": 3, "disagree": 0}, "mean_difference": -0.0933, "mean_absolute_difference_as_percent_of_the_mean_size": 27.5, "mean_absolute_difference_in_changes_between_members_as_percent_of_their_mean_size": 27.6}, "PBEsol against r²SCAN": {"on_each_member's_sign": {"agree": 2, "disagree": 0}, "on_each_pair's_order": {"agree": 1, "disagree": 0}, "mean_difference": -0.005, "mean_absolute_difference_as_percent_of_the_mean_size": 1.0, "mean_absolute_difference_in_changes_between_members_as_percent_of_their_mean_size": 1.0}}}]}